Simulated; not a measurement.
{"formula": "BaBi2F12", "space_group": "P-1", "property": "effective masses", "method": {"name": "r²SCAN+rVV10 without spin–orbit coupling or phonons, as the bare bands' conductivity masses, averaged over each edge's carriers at 300 K", "program": "The DFT code and BoltzTraP2 26.3.1", "known_error": "We have no test on bands as narrow as its holes', whose masses depend strongly on the functional, and whose real carriers often hop as small polarons, while in our tests the electrons' masses of 12 semiconductors were 8% off HSE06's."}, "notes": ["A carrier's mass is the harmonic mean over directions.", "The distance to the next band is the least at one k-point, among the states within 0.1 eV of the edge.", "Spin–orbit coupling on its heavy atoms can change the masses markedly.", "Values are capped at 50 mₑ. A heavier mass is only rough, and the interpolation's noise can make it far too light.", "Coordinates of k are in the reciprocal axes of the conventional cell.", "The remaining notes are on the crystal's structure and ground state.", "The gap of a halide in r²SCAN+rVV10 is typically 25 to 35% too narrow, by our tests."], "caution": "The crystal's structure or ground state is in some doubt; see the notes after the results.", "structure": {"cell": {"a": 4.957, "b": 4.97, "c": 9.002, "alpha": 102.12, "beta": 91.42, "gamma": 97.22}, "sites": [["Ba", "1a", 0, 0, 0], ["Bi", "2i", 0.4047, 0.3083, 0.7122], ["F", "2i", 0.1116, 0.4605, 0.8519], ["F", "2i", 0.1667, 0.9466, 0.7056], ["F", "2i", 0.2351, 0.406, 0.5352], ["F", "2i", 0.2933, 0.8642, 0.3908], ["F", "2i", 0.3693, 0.3193, 0.2177], ["F", "2i", 0.4555, 0.7808, 0.0888]], "relaxed_in": "r²SCAN+rVV10", "starting_structure": "a guess, made by putting other elements into another crystal's structure, and relaxing or resizing it with learned potentials"}, "values": {"electron_mass_mₑ": 1.0, "electron_masses_by_direction_mₑ": {"at 2° from [111]": 0.93, "at 25° from a": 1.0, "at 16° from b": 1.1}, "electron_mass_within_layers_mₑ": 1.0, "electron_density_of_states_mass_mₑ": 0.96, "effective_density_of_conduction_states_at_300_K_per_cm3": 2.3e+19, "conduction_bottom_at": "Γ", "distance_to_the_next_conduction_band_eV": 0.62, "hole_mass_mₑ": 23, "hole_masses_by_direction_mₑ": {"at 12° from the normal to the bc plane": 13, "at 16° from b": 26, "at 2° from c": "over 50"}, "hole_mass_within_layers_mₑ": 18, "hole_density_of_states_mass_mₑ": 29, "effective_density_of_valence_states_at_300_K_per_cm3": 3.9e+21, "valence_top_at": "zone-boundary point k = (0, 0.5, 0)", "distance_to_the_next_valence_band_eV": 0.0}, "ground_state": {"method": "r²SCAN+rVV10", "program": "dft", "energy_above_hull_meV_per_atom": 0, "magnetic_order": "none"}, "notes_on_the_results": {"notes": ["The valence band comes within 0.02 eV of its top at Γ too.", "Holes, whose edge lies at the zone-boundary point k = (0, 0.5, 0): 13.1 mₑ at 12° from the normal to the bc plane, 26.3 at 16° from b and 74 at 2° from c, with a harmonic mean of 23.5. Within the layers the mass runs from 13.2 mₑ at 12° from the normal to the bc plane to 26.7 at 12° from b, with a harmonic mean of 17.7. Their band comes within 0.02 eV of that edge at Γ, where the gap counts as direct. Their density-of-states mass, with all bands and valleys, is 28.8 mₑ. At the edge's own wavevector, the next band lies 0.07 eV lower. Among the states within 0.1 eV of the edge, that vertical distance falls to zero.", "The remaining notes are on the crystal's structure and ground state.", "Learned potentials relaxed some other structures of this formula and put them higher, and DFT didn't calculate them, so one may still be lower."]}, "run_times": {"this_property": ["r²SCAN+rVV10 single point with band energies, 5 runs (15 atoms, 48 k-points): from 11 s (bands at 167 k-points) to 22 s (bands at 320 k-points) on 16 vCPUs (AMD EPYC), summing to 71 s.", "r²SCAN+rVV10 single point with band energies (15 atoms, 48 k-points, bands at 1 k-point): 12 s on 4 vCPUs (AMD EPYC).", "BoltzTraP2, band interpolation and Boltzmann transport (15 atoms, 12 bands, 568 irreducible k-points): 15 s on 4 vCPUs (AMD EPYC).", "Together these used 21 vCPU-minutes."]}}